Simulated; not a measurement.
{"material": "Cmcm ScSi(111) on F-43m SiC(110)", "family": "metals on semiconductors and insulators", "design": {"substrate": "SiC", "film": "ScSi", "fit": 1}, "method": "One abrupt interface between two stoichiometric slabs in vacuum, at 0 K, with the film strained to the substrate. Indices are on the axes of each space group's standard setting. Each crystal was relaxed beforehand in r²SCAN+rVV10 in VASP. The learned potential PET-MAD ranked its faces and endings, and with D3 chose the arrangement, and but for magnetic metals and some other magnets set the film's thinning and inner displacements and each slab's far face, which DFT holds as they are. r²SCAN+rVV10 in our DFT code (PAW, 480 eV, dipole correction) relaxed up to 6 Å on each side of the interface, and the same atoms of each slab alone, for up to three pairs of endings. The values are those of the pair with the highest work of separation less the cost of its two cuts, which is the potential's less what the bare slabs gain in DFT. Band edges are those of the unstrained bulk crystals in HSE06, plus any spin–orbit shift from r²SCAN in VASP, lined up by the atoms' potentials in each slab's middle, and followed to the interface along any field there.", "check_against_measurements": {"summary": "The barriers were compared with published measurements on 249 pairs, whatever face was measured and with a pair's two barriers related by its measured gap, and were 0.45 eV off for electrons and 0.53 for holes (root mean square), with the largest misses on wide gaps. Their differences between two substrates under one metal beat predicting none, though for electrons only narrowly without the gaps of over 5 eV, but those between two metals on one substrate didn't: they were 0.44 eV off against 0.38, though 70% of those measured at 0.2 eV or more had the right sign. The works were compared with those of 62 pairs, mostly from liquid drops on ceramics or glass and then raised by 28% (the median by which the solid metals' calculated surface energies exceed their liquids' measured surface tensions), and were 0.76 J/m² too high on average, most of all on nitrides, SiC and diamond, and their differences were worse than predicting none (1.04 against 0.54 J/m²). The dipole is unchecked. Where two metals' barriers were calculated to differ by 0.65 eV or more, the measured difference was typically a third of that, so a ranking of metals is the calculation's, and may not hold in real contacts. The 25 electron barriers that were calculated at 0.6 eV or less, with 1.5 eV or more for holes, were 0.5 eV too low on average. About a fifth of the library was added after this comparison: most of its magnets, ordered alloys and semimetals, every crystal of over 24 atoms, and those with Pr, Nd or a noble gas. Eleven electron barriers with those metals, seven of them Cr's, were then 0.77 eV off, or 0.43 without Cr on BN, which was 2.2 eV too low. Three more were stopped unfinished.", "properties": {"electron barrier": {"bar": "missed, with an error in a change of substrate of 0.63 eV, against a bar of 0.40 and 1.31 for predicting no change", "least_change_taken_as_resolved": "0.65 eV"}, "hole barrier": {"bar": "missed, with an error in a change of substrate of 0.80 eV, against a bar of 0.40 and 1.71 for predicting no change", "least_change_taken_as_resolved": "0.8 eV"}}, "failed": {"a barrier's change between two metals on one substrate": "an error of 0.44 eV, against a bar of 0.40 and 0.38 for predicting no change", "work of separation": "an error in a change of 1.04 J/m², against a bar of 0.45 and 0.54 for predicting no change"}}, "known_limit": "Against measurements of liquid metals on crystals with a gap, this method's works of separation did worse than predicting no change. They are those of ideal, clean faces, and can be many times the measured ones, above all on diamond, SiC and nitrides. Our DFT code often warns that a k-mesh, which is shifted off Γ, lacks the crystal's symmetry. For 107 bulk crystals with that warning, the HSE06 gaps were within 0.1 eV of VASP's. Its effect on the slabs is untested.", "warnings": ["Nothing tests how far the two crystals would react in time, or whether this interface could be grown. Other faces, endings or oxygen contents can give very different values."], "caution": "Some of these results are doubtful; see the notes after them.", "substrate": {"formula": "SiC", "space_group": "F-43m", "lattice_lengths_A": [4.35, 4.35, 4.35], "face": "(110)", "cells_in_the_ending": 1, "outer_planes_before_relaxing": "SiC, SiC at 1.5 Å", "on_the_relaxed_bare_face": "each element's outermost atom lies at a depth of 0.0 Å for C and 0.2 Å for Si", "hse06_gap_eV": 2.22, "r2scan_rvv10_gap_without_spin_orbit_coupling_eV": 1.68, "spin_orbit_coupling_included": false, "bare_ionisation_energy_eV": 6.72, "bare_electron_affinity_eV": 4.49}, "film": {"formula": "ScSi", "space_group": "Cmcm", "lattice_lengths_A": [3.986, 9.885, 3.663], "face": "(111)", "cells_in_the_ending": 1, "outer_planes_before_relaxing": "ScSi, ScSi at 0.8 Å, ScSi at 2.7 Å", "on_the_relaxed_bare_face": "each element's outermost atom lies at a depth of 0.0 Å for Si and 0.3 Å for Sc", "note": "The lattice lengths are the unstrained crystal's, and the bare levels the strained film's.", "bare_work_function_eV": 4.16}, "fit": "1 cell of ScSi(111) on 2 of SiC(110), with [10-1] along [1-1-2], in 26.8 Å² and 68 atoms; the film is strained by +1.5% and −5.0% in the plane and +0.7% along its normal", "values": {"electron_barrier_eV": 0.69, "hole_barrier_eV": 1.54, "work_of_separation_J_per_m2": 2.85, "shortest_distance_across_A": 2.17, "interface_dipole_eV": -1.02}, "standard_errors": {}, "definitions": {"electron_barrier_eV": "The substrate's conduction edge less the Fermi level.", "hole_barrier_eV": "The Fermi level less the substrate's valence edge.", "work_of_separation_J_per_m2": "The energy to part the interface into two relaxed slabs, with the film still strained.", "shortest_distance_across_A": "The shortest distance between an atom of the substrate and one of the film.", "interface_dipole_eV": "How far joining raises the film's levels against the substrate's, from where a common vacuum level puts them."}, "search": ["the learned potential PET-MAD, with D3's dispersion, relaxed 32 placings, and has a work of separation of 2.96 J/m² for this one", "SiC ends, before relaxing and in one cell of its face, in SiC, SiC at 1.5 Å", "ScSi ends, before relaxing and in one cell of its face, in ScSi, ScSi at 0.8 Å, ScSi at 2.7 Å"], "other_endings": [], "bonding": "shortest distance across 2.17 Å (Sc–C, the film's atom first); contacts within 1.17 times their covalent radii and 0.7 Å of both atoms' shortest: Sc–C 7.5 per nm² at 2.17–2.33 Å, Si–Si 3.7 per nm² at 2.35 Å, Sc–Si 3.7 per nm² at 2.94 Å", "structure": {"cell_A": [[3.076, 4.35, 0.0], [-3.076, 4.35, 0.0], [0.0, 0.0, 43.2]], "symbols": "Si C Si C Si C Si C Si C Si C Si C Si C Si C Si C Si C Si C Si C Si C Si C Si C Si C Si C Si C Si C Si C Si C Si C Si C Si Sc Sc Si Si Sc Sc Si Si Sc Sc Si Si Sc Sc Si Si Sc Sc Si", "substrate_atoms": 48, "positions_from_the_learned_potential_A": [[-1.54, 6.3, 6.8], [-0.0, 1.13, 6.56], [-0.0, 0.0, 8.03], [1.54, 3.29, 8.07], [-1.54, 6.52, 9.64], [-0.0, 1.08, 9.61], [-0.0, 0.0, 11.15], [1.54, 3.27, 11.16], [-1.54, 6.53, 12.69], [-0.0, 1.09, 12.69], [-3.08, 4.35, 14.23], [1.54, 3.26, 14.23], [1.54, 2.18, 15.77], [0.0, 1.09, 15.77], [-3.08, 4.35, 17.31], [1.54, 3.26, 17.31], [-1.54, 6.52, 18.83], [-0.0, 1.09, 18.84], [3.07, 4.35, 20.36], [1.54, 3.26, 20.36], [-1.54, 6.51, 21.9], [-0.01, 1.11, 21.89], [-0.01, 8.65, 23.35], [1.54, 3.25, 23.35], [1.53, 6.3, 6.8], [-0.0, 5.48, 6.56], [-0.0, 4.35, 8.03], [-1.54, 3.29, 8.07], [1.54, 6.52, 9.64], [-0.0, 5.43, 9.61], [-0.0, 4.35, 11.15], [-1.54, 3.27, 11.16], [-1.54, 2.18, 12.69], [-0.0, 5.44, 12.69], [0.0, 4.35, 14.23], [-1.54, 3.26, 14.23], [1.54, 6.53, 15.77], [0.0, 5.44, 15.77], [0.0, 4.35, 17.31], [-1.54, 3.26, 17.31], [-1.54, 2.18, 18.85], [0.0, 5.44, 18.85], [0.01, 4.35, 20.38], [-1.54, 3.27, 20.4], [-1.53, 2.2, 21.97], [0.01, 5.46, 21.94], [0.01, 4.25, 23.38], [-1.55, 3.29, 23.48], [2.0, 3.3, 36.64], [0.05, 1.5, 36.32], [0.06, 5.09, 35.75], [-1.98, 3.28, 35.73], [-2.19, 4.93, 33.92], [1.97, 3.12, 33.8], [-1.11, 2.31, 33.19], [-0.01, 4.81, 33.02], [-0.27, 6.52, 31.35], [-2.27, 4.69, 31.19], [0.82, 3.86, 30.57], [-1.18, 2.03, 30.42], [-1.43, 3.7, 28.72], [-0.34, 6.23, 28.57], [-0.33, 1.06, 28.05], [0.74, 3.62, 27.84], [0.55, 5.24, 26.02], [-1.44, 3.43, 25.82], [1.69, 2.71, 25.45], [-0.26, 0.94, 25.44]], "relaxed_positions_A": [[-1.54, 6.3, 6.8], [-0.0, 1.13, 6.56], [-0.0, 0.0, 8.03], [1.54, 3.29, 8.07], [-1.54, 6.52, 9.64], [-0.0, 1.08, 9.61], [-0.0, 0.0, 11.15], [1.54, 3.27, 11.16], [-1.54, 6.53, 12.69], [0.0, 1.09, 12.69], [-3.08, 4.35, 14.23], [1.54, 3.26, 14.23], [1.54, 2.18, 15.77], [0.0, 1.09, 15.77], [-3.08, 4.35, 17.31], [1.54, 3.26, 17.31], [-1.54, 6.52, 18.84], [0.0, 1.09, 18.84], [3.07, 4.35, 20.38], [1.54, 3.25, 20.37], [-1.54, 6.51, 21.91], [-0.0, 1.1, 21.9], [-0.01, 8.64, 23.37], [1.55, 3.25, 23.36], [1.53, 6.3, 6.8], [-0.0, 5.48, 6.56], [-0.0, 4.35, 8.03], [-1.54, 3.29, 8.07], [1.54, 6.52, 9.64], [-0.0, 5.43, 9.61], [-0.0, 4.35, 11.15], [-1.54, 3.27, 11.16], [-1.54, 2.18, 12.69], [0.0, 5.44, 12.69], [0.0, 4.35, 14.23], [-1.54, 3.26, 14.23], [1.54, 6.53, 15.77], [0.0, 5.44, 15.77], [0.0, 4.35, 17.31], [-1.54, 3.26, 17.31], [-1.53, 2.18, 18.86], [0.0, 5.44, 18.85], [0.01, 4.34, 20.39], [-1.54, 3.27, 20.4], [-1.53, 2.19, 21.97], [0.01, 5.45, 21.95], [0.02, 4.24, 23.38], [-1.54, 3.29, 23.48], [1.96, 3.31, 36.69], [0.01, 1.52, 36.37], [0.03, 5.1, 35.8], [-2.02, 3.3, 35.79], [-2.22, 4.95, 33.98], [1.94, 3.13, 33.86], [-1.15, 2.32, 33.24], [-0.04, 4.83, 33.07], [-0.31, 6.53, 31.4], [-2.31, 4.7, 31.25], [0.79, 3.88, 30.63], [-1.21, 2.05, 30.47], [-1.46, 3.73, 28.76], [-0.35, 6.25, 28.62], [-0.34, 1.11, 28.06], [0.72, 3.66, 27.86], [0.52, 5.3, 26.02], [-1.45, 3.48, 25.81], [1.66, 2.77, 25.48], [-0.28, 0.98, 25.46]], "largest_force_eV_per_A": 0.017}, "notes_on_the_results": {"warnings": ["Alone, the slab of SiC has states deep in its gap, as a face that isn't fully reconstructed does. Its bare levels, the dipole and the work may therefore be far from a real surface's, and so may the line-up where the crystals hardly bond."]}, "run_times": ["structure search with the learned potential PET-MAD and D3 (68 atoms): 130 s on 16 vCPUs (Intel Xeon).", "r²SCAN+rVV10 potentials and edges of a bulk crystal in our DFT code (2 atoms): 6 s on 16 vCPUs (Intel Xeon).", "HSE06 band edges of a bulk crystal in our DFT code (2 atoms): 8 s on 16 vCPUs (Intel Xeon).", "r²SCAN+rVV10 relaxation of a slab in our DFT code, 3 runs (20 to 68 atoms): 33 to 92 s each on 16 vCPUs (Intel Xeon).", "r²SCAN+rVV10 single point of a slab in our DFT code, 3 runs (20 to 68 atoms): 17 to 80 s each on 16 vCPUs (Intel Xeon)."]}